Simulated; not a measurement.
{"reaction": "SiCl(CH3)2(OH) + H2O → SiCl(CH3)(OH)2 + CH4", "what": "Protolysis in the gas: the OH of H2O takes the place of CH3 on Si, and that leaves with its H.", "about": "One reaction of two uncharged molecules in the gas. The first is a precursor for atomic layer or chemical vapour deposition, a fragment of one or the product of its earlier exchanges, and the other a co-reactant, etchant, by-product or radical that it may meet. Such reactions run where doses overlap, and are only analogues of those on a surface. The reaction was listed by rule, so the same pair may react faster in another way, and its molecules may never have been made. Each is taken as a monomer, though some, such as BH3 and many of Al's, dimerise. Formulas show which atoms are joined, and no multiple bonds.", "method": {"program": "PySCF 2.15.1, in Gaussian basis sets with density fitting. Elements beyond Kr have scalar-relativistic core potentials, and lighter ones no relativity.", "search": "The learned potential OrbMol-v2 searched each molecule's shapes, conformers and spins. It sought the path from random guesses with the bonds half made, and by drawing the free molecules together, and followed each saddle down on both sides. Isomers of one complex are taken to interconvert freely.", "structures": "The lowest few forms of each molecule and the lowest path's saddles were relaxed in ωB97X-D3(BJ), in def2-TZVP with def2-SVP on C and H. So were that path's intermediates, and the reactants' complex and the deepest one where the potential binds them by over 34 kJ/mol, in one whole spin. That functional also gave the harmonic vibrations (by finite differences), the dipoles, the Mayer bond orders and the Hirshfeld charges, whose free atoms are spherical, spin-restricted Hartree–Fock ones.", "energies": "Single points on those structures in def2-TZVPD, with no counterpoise correction. ωB97M-V is the main method, and each molecule has the spin that is lowest in it. Open shells are unrestricted, and so is a singlet saddle, pair's complex or molecule with a partly filled d shell, where ωB97X-D3(BJ) finds that lower. Those states were tested for stability only in that functional, from which the others start. The d⁰ molecules of Cr, Ru and Os were tested too, unless a doubt says otherwise, but are taken as open shells only where all four functionals prefer that by 8 kJ/mol or more, since exact exchange favours it. Other singlet molecules are restricted and untested. r²SCAN has no exact exchange, and usually puts barriers too low. Spin–orbit coupling is left out, but for the levels of free O, OH and halogen atoms, which are from separate first-order PBE0 runs in our DFT code.", "CCSD(T)": "On restricted Hartree–Fock orbitals with a frozen core, in def2-TZVPP, plus MP2's change on going to def2-QZVPP. It isn't extrapolated to a complete basis. Transition metals' outer s and p shells, and the d shells of Ga to Br and In to I, are correlated in these valence bases with no counterpoise correction, which overbinds their saddles and complexes (by up to 26 kJ/mol, or 39%, in a few tests in MP2).", "thermal_terms": "Ideal gases at 1 bar, of rigid rotors with unscaled harmonic vibrations, each in one conformer. The entropy of modes under about 100 cm⁻¹ is damped by Grimme's formula. All the methods share these terms.", "rates": "Transition-state theory from the free reactants over each saddle, with Eckart's tunnelling. That is in series with their meeting, as hard spheres 5 Å across, and with the products' parting, by detailed balance with such a meeting (or for a single product, with its falling apart at kT/h). They're forward rates, in the limit of high pressure, with any complex in a steady state. An error of 10 kJ/mol changes one eightfold at 300 °C. The shared entropies' error can be tenfold too, and isn't in the spread."}, "known_errors": ["Against measurements on small molecules, ωB97M-V missed three of our five marks. Its reaction enthalpies are off by 7 kJ/mol on average (8%) in 27 cases with no transition metal, which passed, and by 20 (24%) in 14 with one, which missed. Its 16 rates of abstraction are off threefold on average, which passed. Its 12 other rates are off twentyfold, and their changes between like cases by 106%, which missed. The worst are its only two of transition metals: Ti(NMe2)4 with NH3 is ten million times too slow, for no known reason, and Fe(CO)4 with H2, which changes spin, 20,000 times too fast. Its 20 activation energies are off by 7 kJ/mol (42%), which missed. In that order CCSD(T), which lacks that Ti case, is off by 6%, 16%, elevenfold, eightfold and 21%. Four more cases have no calculated rate. Nearly all the rates are of silanes and germanes, and none is of Mo, W, Ru, Rh or Ir, nor of an exchange between centres, a silylation, an addition to an oxo or a transfer of O.", "In 47 random cases with a rate, most of them small, a separate search from other random starts gave one over ten times higher in 1 (2%), by 300,000 times, and over ten times lower in 2.", "DFT refines only the potential's lowest saddle for a stage, unless that fails. "], "molecules": {"SiCl(CH3)2(OH)": {"spin": "singlet", "reacting_bonds": ["Si–C 1.85 Å, order 1.16"], "charges_e": ["Si +0.43"], "dipole_D": 1.71, "symmetry_number": 1}, "H2O": {"spin": "singlet", "reacting_bonds": ["H–O 0.96 Å, order 1.00"], "dipole_D": 2.05, "symmetry_number": 2}, "SiCl(CH3)(OH)2": {"spin": "singlet", "reacting_bonds": ["Si–O 1.63 Å, order 1.28"], "charges_e": ["Si +0.48"], "dipole_D": 0.97, "symmetry_number": 1}, "CH4": {"spin": "singlet", "reacting_bonds": ["H–C 1.10 Å, order 1.00"], "dipole_D": 0.0, "symmetry_number": 12}}, "reaction_enthalpy_at_298_K_kJ_mol": {"ωB97M-V": -109.7, "PW6B95-D3(BJ)": -112.0, "PBE0-D3(BJ)": -103.3, "r²SCAN-D4": -113.6, "CCSD(T)": -110.3, "range": "10.3 kJ/mol, 9% of their mean size", "signs": "agree"}, "of_which_zero_point_kJ_mol": 2.1, "reaction_entropy_at_298_K_J_mol_K": -9.9, "ωB97M-V_reaction_free_energy_at_1_bar_kJ_mol": {"100 °C": -106.0, "200 °C": -104.8, "300 °C": -103.5, "400 °C": -102.2}, "paths": [{"whole_spin": "singlet", "tries": 176, "path": "The lowest found. A lower one may exist.", "stages": [{"saddle_between": "the reactants' complex and the products' complex, by descents on the potential, whose saddle is like this one", "imaginary_mode_cm-1": "1183i", "enthalpy_over_the_free_reactants_at_298_K_kJ_mol": {"ωB97M-V": 159.3, "PW6B95-D3(BJ)": 157.6, "PBE0-D3(BJ)": 151.0, "r²SCAN-D4": 143.1, "CCSD(T)": 170.0, "range": "26.9 kJ/mol, 17% of their mean size", "signs": "agree"}, "of_which_zero_point_kJ_mol": 2.4, "entropy_at_298_K_J_mol_K": -170.5, "parting": ["Si–C 2.15 Å, order 0.65", "H–O 1.29 Å, order 0.35"], "forming": ["Si–O 1.85 Å, order 0.79", "H–C 1.32 Å, order 0.46"], "other_bonds_between_the_two": ["Si–H 1.79 Å, order 0.16"], "charge_on_the_first_reactants_atoms_e": -0.01, "structure_Å": "C 0.00 0.00 0.00; H 0.71 -0.43 0.72; H -0.49 0.89 0.42; H -0.78 -0.77 -0.16; Si 1.52 0.89 -1.24; C 3.08 -0.10 -1.37; H 3.31 -0.28 -2.43; H 3.93 0.38 -0.87; H 2.92 -1.09 -0.91; O 1.17 2.23 -2.14; H 1.40 3.05 -1.70; Cl 2.04 2.04 0.54; O 0.61 -0.13 -2.48; H 0.18 0.42 -3.14; H 0.07 -0.15 -1.30"}], "lowest_complexes_found": [{"what": "the reactants' complex", "enthalpy_over_the_free_reactants_at_298_K_kJ_mol": {"ωB97M-V": -27.2, "PW6B95-D3(BJ)": -25.3, "PBE0-D3(BJ)": -28.3, "r²SCAN-D4": -28.9, "range": "3.6 kJ/mol, 13% of their mean size", "signs": "agree"}, "entropy_at_298_K_J_mol_K": -128.3, "parting": ["Si–C 1.85 Å, order 1.15", "H–O 0.97 Å, order 0.98"], "forming": ["Si–O 3.46 Å, order 0.00", "H–C 3.78 Å, order 0.00"], "charge_on_the_first_reactants_atoms_e": -0.06}]}], "rates": {"°C": [100, 200, 300, 400], "log10_rate_constant_cm3_per_molecule_and_s": {"ωB97M-V": [-37.2, -32.5, -29.4, -27.2], "PW6B95-D3(BJ)": [-37.0, -32.3, -29.3, -27.1], "PBE0-D3(BJ)": [-36.0, -31.6, -28.7, -26.6], "r²SCAN-D4": [-34.9, -30.7, -27.9, -26.0], "CCSD(T)": [-38.7, -33.7, -30.4, -28.0], "range": [3.8, 3.0, 2.5, 2.0]}, "ωB97M-V_log10_chance_per_collision": [-27.9, -23.3, -20.3, -18.1], "ωB97M-V_limited_at_300_°C_by": "a saddle", "ωB97M-V_tunnelling_factor_at_the_highest_saddle": [2.9, 1.8, 1.5, 1.3]}, "run_times": ["search over shapes, conformers and spins, with the learned potential OrbMol-v2, 4 runs (3 to 12 atoms): 9 to 26 s each on 4 vCPUs (AMD EPYC, Intel Xeon).", "ωB97X-D3(BJ) relaxations and vibrations, and single points in four functionals, in PySCF, 2 runs (10 to 12 atoms): 142 to 224 s each on 8 vCPUs (AMD EPYC, Intel Xeon).", "ωB97X-D3(BJ) relaxations and vibrations, and single points in four functionals, in PySCF, 2 runs (3 to 5 atoms): 15 to 18 s each on 4 vCPUs (AMD EPYC).", "search for a reaction's path, with the learned potential OrbMol-v2, 2 runs (15 atoms): 307 to 342 s each on 16 vCPUs (AMD EPYC, Intel Xeon).", "ωB97X-D3(BJ) saddle search and vibrations, and single points in four functionals, in PySCF (15 atoms): 450 s on 8 vCPUs (AMD EPYC).", "ωB97X-D3(BJ) relaxation of a complex, its vibrations, and single points in four functionals, in PySCF (15 atoms): 538 s on 8 vCPUs (AMD EPYC).", "CCSD(T) in a triple-zeta basis, and MP2 in that and a quadruple-zeta one, in PySCF (15 atoms): 795 s on 16 vCPUs (AMD EPYC).", "CCSD(T) in a triple-zeta basis, and MP2 in that and a quadruple-zeta one, in PySCF, 2 runs (10 to 12 atoms): 472 to 617 s each on 8 vCPUs (AMD EPYC).", "CCSD(T) in a triple-zeta basis, and MP2 in that and a quadruple-zeta one, in PySCF, 2 runs (3 to 5 atoms): 5 to 7 s each on 4 vCPUs (AMD EPYC)."]}